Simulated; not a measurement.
{"material": "amorphous Ge₂₆As₁₆Ga₁₂Se₃₄Te₁₂", "family": "chalcogenide glasses", "design": {"Ge": 26, "As": 16, "Sb": 0, "Si": 0, "Ga": 12, "chalcogens": {"Se": 74, "Te": 26}}, "nominal_atomic_percent": {"Ge": 26, "As": 16, "Ga": 12, "Se": 34.04, "Te": 11.96}, "method": "One small cell of this glass, which a learned potential quenched from the melt. r²SCAN-D3 in the DFT code relaxed the atoms without spin, in a cell whose volume the potential had set, and HSE06 was run on the result. A gap lies between a cell's highest filled and lowest empty levels at Γ. The gap without tail states leaves about four orbitals per hundred atoms out of each band. The formation energy is from the elements' crystals, with no correction. The quench is many orders of magnitude faster than any real melt's, and the glass has no hydrogen or pores, so a deposited film may be denser or lighter. This composition may crystallise or unmix when it is really melted. In tests r²SCAN-D3 lowered the potential's resting cells by 20 to 75 meV/atom, so the potential's structures are approximate.", "check_against_measurements": "None of these values has been checked against measurements.", "atoms_in_the_cell": {"As": 12, "Ga": 10, "Ge": 20, "Se": 27, "Te": 9}, "shows_crystalline_order": false, "formation_energy_ev_per_atom": -0.171, "r2scan_gap_ev": 0.878, "r2scan_gap_without_tail_states_ev": 1.454, "hse06_gap_ev": 1.282, "hse06_gap_without_tail_states_ev": 1.883, "relaxation": {"converged": true, "steps": 24, "energy_change_ev": -2.38, "largest_force_left_ev_per_angstrom": 0.047}, "structure_from_the_learned_potential": {"cubic_cell_side_angstrom": 12.997, "positions_angstrom": {"As": [[12.454, 10.181, 4.654], [12.893, 5.702, 6.106], [6.707, 12.355, 11.079], [7.571, 10.318, 7.283], [1.124, 11.212, 9.477], [11.499, 6.576, 4.278], [9.52, 11.836, 3.868], [11.904, 12.512, 3.983], [7.305, 5.006, 10.387], [0.816, 4.192, 9.241], [8.746, 6.454, 6.756], [10.1, 9.456, 4.284]], "Ga": [[7.831, 8.375, 0.234], [3.416, 7.957, 8.418], [10.767, 5.071, 7.196], [6.772, 4.742, 2.079], [3.268, 3.871, 3.676], [4.381, 3.576, 9.279], [9.537, 2.065, 0.696], [7.757, 12.077, 0.288], [0.345, 7.024, 2.698], [11.173, 9.404, 0.857]], "Ge": [[4.322, 12.759, 11.548], [2.116, 0.313, 8.607], [9.411, 8.783, 6.572], [4.985, 12.328, 5.84], [11.759, 0.855, 6.094], [4.285, 10.586, 1.46], [3.189, 10.669, 10.796], [10.884, 11.242, 10.997], [10.535, 7.541, 10.265], [3.184, 1.716, 10.383], [10.824, 4.372, 3.408], [0.295, 7.629, 7.607], [12.7, 3.43, 2.122], [5.692, 7.551, 3.238], [3.404, 10.174, 3.889], [3.397, 4.623, 7.204], [7.226, 6.835, 8.679], [8.716, 12.193, 6.171], [7.061, 1.792, 11.286], [3.452, 5.518, 0.892]], "Se": [[11.873, 1.578, 0.946], [6.802, 10.237, 1.528], [1.394, 2.411, 3.385], [10.223, 11.587, 0.419], [6.036, 6.716, 0.747], [0.88, 1.613, 7.008], [10.397, 12.824, 7.749], [1.47, 3.122, 11.327], [1.992, 9.088, 6.831], [6.774, 5.64, 4.25], [5.861, 10.108, 5.491], [3.986, 12.908, 0.894], [7.705, 0.971, 1.69], [4.739, 3.412, 1.702], [9.161, 4.366, 1.507], [4.402, 12.703, 8.082], [4.983, 5.22, 10.952], [9.76, 7.627, 1.389], [4.818, 9.424, 9.626], [0.185, 9.525, 2.345], [12.075, 8.998, 11.633], [9.445, 1.842, 11.318], [11.292, 8.982, 8.171], [0.095, 12.399, 11.269], [4.386, 3.129, 5.635], [5.012, 6.567, 7.229], [3.145, 12.545, 4.391]], "Te": [[0.27, 5.502, 0.566], [6.945, 1.01, 5.566], [6.944, 2.951, 8.725], [8.166, 8.869, 10.662], [11.214, 4.297, 9.646], [10.073, 2.985, 5.527], [1.471, 6.753, 9.891], [2.894, 9.054, 12.813], [2.898, 6.515, 3.543]]}}, "structure_relaxed_by_dft": {"cubic_cell_side_angstrom": 12.997, "positions_angstrom": {"As": [[12.138, 9.838, 4.643], [12.889, 5.541, 6.225], [6.786, 12.45, 10.871], [7.617, 10.159, 7.489], [0.872, 11.333, 9.522], [11.535, 6.549, 4.442], [9.282, 11.682, 4.212], [11.672, 12.228, 3.997], [7.199, 4.899, 10.795], [1.073, 4.036, 9.2], [8.746, 6.179, 7.043], [9.795, 9.218, 4.305]], "Ga": [[7.55, 8.521, 0.014], [3.451, 7.908, 8.529], [10.864, 4.893, 7.509], [6.816, 5.077, 2.308], [3.375, 4.115, 3.488], [4.659, 3.391, 8.835], [9.471, 2.024, 0.919], [7.583, 12.248, 0.205], [0.244, 6.936, 2.659], [10.928, 9.432, 0.674]], "Ge": [[4.365, 12.697, 11.317], [2.128, 0.171, 8.449], [9.377, 8.534, 6.665], [5.277, 12.338, 5.936], [11.948, 0.584, 6.081], [3.966, 10.803, 1.29], [2.971, 10.715, 10.776], [10.79, 11.787, 11.069], [10.571, 7.657, 10.391], [3.423, 1.603, 9.985], [10.938, 4.325, 3.568], [0.253, 7.538, 7.555], [12.694, 3.489, 2.044], [5.109, 7.891, 2.974], [3.569, 10.356, 3.74], [3.62, 4.792, 7.081], [7.338, 6.649, 9.029], [8.864, 12.089, 6.603], [7.033, 1.907, 11.409], [3.784, 5.285, 0.138]], "Se": [[11.794, 1.483, 1.296], [6.544, 10.316, 1.302], [1.532, 2.628, 3.21], [10.083, 11.683, 0.535], [5.879, 6.795, 0.696], [1.111, 1.418, 6.666], [10.704, 12.793, 7.963], [1.858, 3.012, 11.233], [1.978, 9.025, 6.96], [6.644, 6.478, 4.193], [6.39, 10.25, 5.384], [3.886, 0.076, 0.624], [7.547, 0.996, 1.81], [4.971, 3.586, 1.627], [9.16, 4.353, 1.851], [4.018, 11.77, 7.824], [4.792, 5.03, 10.802], [9.515, 7.579, 0.943], [4.645, 9.195, 10.056], [12.895, 9.399, 2.319], [11.975, 9.36, 11.485], [9.469, 1.769, 11.545], [11.301, 8.995, 8.153], [0.044, 12.776, 11.259], [4.579, 3.371, 5.409], [5.35, 6.8, 7.488], [4.147, 12.711, 3.928]], "Te": [[12.934, 5.539, 0.479], [7.137, 1.079, 6.229], [7.315, 3.045, 8.846], [8.032, 8.955, 10.411], [11.552, 3.742, 9.754], [10.317, 2.783, 5.61], [1.322, 6.685, 9.834], [2.381, 9.36, 12.902], [2.716, 6.651, 3.713]]}}, "run_times": ["a learned potential's quench at 0.5 K/ps in LAMMPS, 4 melts to a run, 4 runs (400 to 401 atoms): 5,470 to 8,622 s each on 4 vCPUs (AMD EPYC).", "a learned potential's quench of 6 small cells in LAMMPS (80 atoms): 282 s on 4 vCPUs (AMD EPYC).", "r²SCAN-D3 relaxation, 6 runs (78 to 80 atoms): 81 to 247 s each on 16 vCPUs (AMD EPYC, Intel Xeon).", "r²SCAN-D3 single point, 6 runs (78 to 80 atoms): 9 to 32 s each on 16 vCPUs (AMD EPYC, Intel Xeon).", "HSE06 single point, 6 runs (78 to 80 atoms): 25 to 83 s each on 16 vCPUs (AMD EPYC)."]}